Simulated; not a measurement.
{"formula": "BaHf4(PO4)6", "space_group": "R-3", "property": "elastic stiffness", "method": {"name": "r²SCAN, from the stresses under strains of about 1% with the atoms relaxed, at 0 K", "program": "dft", "known_error": "In our tests of r²SCAN on semiconductors and insulators without moments, the bulk modulus was typically 6% from the measured one (167 crystals), and the shear modulus 4%, mostly too high (57)."}, "notes": ["The constants are the independent ones, in Voigt's notation, with x along a and y in the plane of a and b.", "The first three moduli are a polycrystal's, as Hill's means of Reuss's and Voigt's bounds, and they give the sound speeds and the Debye temperature. The hydrostatic bulk modulus is a single crystal's, in the limit of zero pressure. The minimum conductivity is Cahill's estimate of what vibrations alone would carry in the same solid fully disordered, at high temperature, and isn't the crystal's.", "An elastically stable crystal can still have unstable vibrations.", "The values leave out spin–orbit coupling.", "The remaining notes are on the crystal's structure and ground state.", "The gap in r²SCAN is typically 20 to 30% too narrow, by our tests."], "values": {"bulk_modulus_GPa": 63.3, "shear_modulus_GPa": 50.2, "young_modulus_GPa": 119, "poisson_ratio": 0.19, "elastically_stable": true, "elastic_constants_GPa": {"C11": 103, "C12": 12.6, "C13": 55.8, "C33": 162, "C44": 73.0, "C14": -14.6, "C15": -2.8}, "density_g_per_cm3": 4.58, "hydrostatic_bulk_modulus_GPa": 57.9, "bulk_modulus_bounds_GPa": [57.9, 68.6], "shear_modulus_bounds_GPa": [45.8, 54.6], "universal_anisotropy_index": 1.1, "bulk_over_shear_modulus": 1.26, "young_moduli_along_x_y_z_GPa": [81.0, 81.0, 109], "linear_compressibilities_along_x_y_z_per_TPa": [8.45, 8.45, 0.35], "longitudinal_sound_speed_km_per_s": 5.33, "transverse_sound_speed_km_per_s": 3.31, "mean_sound_speed_km_per_s": 3.65, "debye_temperature_K": 443, "minimum_lattice_thermal_conductivity_W_per_m_K": 1.1}, "structure": {"cell": {"a": 8.625, "c": 24.012}, "sites": [["Ba", "3a", 0, 0, 0], ["Hf", "6c", 0, 0, 0.1508], ["Hf", "6c", 0, 0, 0.3516], ["P", "18f", 0.0037, 0.288, 0.7486], ["O", "18f", -0.0053, 0.8128, 0.9068], ["O", "18f", 0.0223, 0.8194, 0.1982], ["O", "18f", 0.0575, 0.2182, 0.3987], ["O", "18f", 0.0736, 0.2227, 0.7004]], "relaxed_in": "r²SCAN", "starting_structure": "a guess, made by putting other elements into another crystal's structure, and relaxing or resizing it with learned potentials"}, "ground_state": {"method": "r²SCAN", "program": "dft", "energy_above_hull_meV_per_atom": 0, "magnetic_order": "none"}, "run_times": {"this_property": ["r²SCAN relaxation in a fixed cell for the elastic constants, 5 runs (35 atoms, 50 k-points): from 14 s (2 steps) to 54 s (5 steps) on 16 vCPUs (AMD EPYC), summing to 3.4 min."]}}